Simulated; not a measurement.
{"material": "amorphous Si₇₀Sc₂₄Ti₆ oxynitride with 37% N", "family": "silicate, aluminate and oxynitride glasses", "design": {"Al": 0, "Mg": 0, "Sr": 0, "La": 0, "Y": 0, "Sc": 24, "Ta": 0, "Ti": 6, "nitrogen": 37}, "nominal_atomic_percent": {"Si": 27.06, "Sc": 9.28, "Ti": 2.32, "O": 38.64, "N": 22.7}, "method": "One small cell of this glass, which a learned potential quenched from the melt. r²SCAN in the DFT code relaxed the atoms without spin, in a cell whose volume the potential had set, and HSE06 was run on the result. A gap lies between a cell's highest filled and lowest empty levels at Γ, so tail and defect states count. The formation energy is from the elements' crystals and O₂ and N₂ molecules, with no correction. The quench is many orders of magnitude faster than any real melt's, and the glass has no hydrogen or pores, so a deposited film may be denser or lighter. This composition may crystallise, unmix or lose nitrogen when it is really melted.", "check_against_measurements": "None of these values has been checked against measurements.", "atoms_in_the_cell": {"N": 18, "O": 31, "Sc": 8, "Si": 21, "Ti": 2}, "shows_crystalline_order": false, "formation_energy_ev_per_atom": -2.358, "r2scan_gap_ev": 2.029, "hse06_gap_ev": 3.149, "relaxation": {"converged": true, "steps": 7, "energy_change_ev": -0.178, "largest_force_left_ev_per_angstrom": 0.054}, "structure_from_the_learned_potential": {"cubic_cell_side_angstrom": 10.016, "positions_angstrom": {"N": [[5.977, 3.599, 3.998], [7.889, 3.208, 5.494], [0.459, 4.006, 9.772], [6.317, 8.912, 6.985], [8.427, 3.047, 2.445], [1.958, 6.358, 3.84], [2.525, 3.859, 7.577], [8.155, 0.405, 2.69], [8.788, 6.161, 0.918], [8.606, 7.657, 3.292], [5.543, 1.309, 5.378], [0.043, 2.497, 7.095], [0.036, 4.982, 6.523], [0.139, 6.762, 8.937], [10.008, 1.549, 0.959], [9.259, 9.054, 0.463], [0.607, 1.497, 3.721], [4.554, 0.138, 1.627]], "O": [[4.774, 7.47, 0.543], [4.212, 6.236, 5.396], [8.773, 7.385, 6.639], [7.44, 1.161, 0.144], [1.267, 7.424, 6.489], [7.626, 7.894, 8.859], [1.863, 3.37, 5.118], [5.763, 5.808, 8.377], [6.498, 9.12, 4.353], [2.03, 9.655, 0.801], [1.557, 3.871, 2.618], [6.313, 3.853, 9.904], [1.528, 6.064, 1.202], [3.55, 4.843, 9.612], [6.466, 5.978, 2.265], [8.406, 5.249, 3.745], [1.226, 0.32, 6.215], [3.972, 9.101, 5.684], [3.105, 1.957, 0.02], [4.496, 7.807, 3.099], [7.988, 4.038, 8.086], [9.239, 9.493, 4.891], [6.744, 8.705, 1.377], [8.778, 9.999, 7.433], [3.587, 7.309, 7.879], [3.833, 5.135, 2.295], [5.638, 3.642, 7.01], [1.599, 8.851, 4.157], [3.896, 9.674, 8.939], [0.974, 0.28, 8.659], [3.301, 2.036, 3.401]], "Sc": [[5.296, 8.039, 8.633], [3.885, 5.426, 7.386], [0.203, 7.186, 4.554], [2.636, 8.95, 7.413], [5.104, 1.542, 3.233], [8.488, 2.963, 0.308], [5.137, 5.517, 3.763], [5.106, 5.435, 0.649]], "Si": [[6.397, 4.296, 8.351], [5.119, 8.565, 1.727], [8.899, 7.53, 9.857], [7.899, 8.617, 7.363], [0.136, 0.842, 7.371], [2.206, 5.373, 2.506], [7.837, 9.923, 1.056], [0.565, 0.136, 0.294], [8.886, 3.698, 6.756], [6.178, 2.835, 5.594], [0.106, 6.557, 7.263], [0.313, 5.59, 0.225], [8.067, 6.303, 2.487], [3.447, 0.395, 0.352], [1.872, 2.677, 3.673], [9.368, 1.64, 2.525], [1.264, 3.676, 6.561], [5.587, 9.656, 5.664], [7.755, 3.733, 3.811], [8.037, 9.134, 3.784], [0.73, 0.093, 4.645]], "Ti": [[2.301, 3.531, 9.41], [3.217, 7.637, 4.448]]}}, "structure_relaxed_by_dft": {"cubic_cell_side_angstrom": 10.016, "positions_angstrom": {"N": [[5.972, 3.57, 3.997], [7.881, 3.201, 5.505], [0.49, 3.996, 9.76], [6.31, 8.941, 7.014], [8.437, 3.041, 2.453], [1.947, 6.399, 3.81], [2.56, 3.861, 7.566], [8.169, 0.401, 2.703], [8.801, 6.151, 0.928], [8.605, 7.646, 3.28], [5.558, 1.296, 5.344], [0.034, 2.486, 7.101], [0.015, 4.967, 6.569], [0.115, 6.765, 8.938], [10.014, 1.532, 0.972], [9.262, 9.054, 0.483], [0.614, 1.504, 3.73], [4.553, 0.135, 1.616]], "O": [[4.773, 7.484, 0.53], [4.218, 6.203, 5.34], [8.746, 7.38, 6.651], [7.431, 1.155, 0.136], [1.259, 7.424, 6.505], [7.612, 7.896, 8.883], [1.816, 3.429, 5.117], [5.771, 5.796, 8.369], [6.519, 9.089, 4.387], [2.024, 9.639, 0.811], [1.548, 3.891, 2.613], [6.263, 3.846, 9.911], [1.531, 6.072, 1.192], [3.522, 4.902, 9.582], [6.454, 5.969, 2.214], [8.334, 5.252, 3.762], [1.236, 0.325, 6.228], [3.992, 9.09, 5.672], [3.083, 1.959, 0.048], [4.538, 7.788, 3.093], [7.975, 3.986, 8.122], [9.281, 9.452, 4.866], [6.753, 8.716, 1.396], [8.791, 9.979, 7.434], [3.617, 7.326, 7.833], [3.836, 5.132, 2.297], [5.633, 3.64, 7.012], [1.66, 8.882, 4.173], [3.865, 9.679, 8.919], [0.982, 0.291, 8.667], [3.29, 2.079, 3.427]], "Sc": [[5.268, 8.067, 8.639], [3.897, 5.415, 7.374], [0.229, 7.288, 4.516], [2.644, 8.949, 7.393], [5.078, 1.57, 3.223], [8.55, 2.92, 0.309], [5.182, 5.493, 3.728], [5.082, 5.434, 0.61]], "Si": [[6.391, 4.279, 8.369], [5.129, 8.57, 1.71], [8.894, 7.53, 9.877], [7.885, 8.61, 7.388], [0.137, 0.83, 7.377], [2.205, 5.385, 2.492], [7.847, 9.939, 1.07], [0.57, 0.12, 0.299], [8.868, 3.685, 6.78], [6.167, 2.826, 5.601], [0.079, 6.566, 7.261], [0.317, 5.577, 0.212], [8.048, 6.29, 2.482], [3.425, 0.401, 0.359], [1.853, 2.71, 3.681], [9.376, 1.635, 2.531], [1.256, 3.682, 6.595], [5.593, 9.648, 5.675], [7.75, 3.718, 3.82], [8.04, 9.126, 3.773], [0.754, 0.106, 4.656]], "Ti": [[2.312, 3.545, 9.412], [3.256, 7.614, 4.411]]}}, "run_times": ["a learned potential's quench at 7 K/ps in LAMMPS, 4 melts to a run, 4 runs (401 atoms): 4,217 to 4,307 s each on 4 vCPUs (AMD EPYC).", "a learned potential's quench of 6 small cells in LAMMPS (80 atoms): 240 s on 4 vCPUs (AMD EPYC).", "r²SCAN relaxation, 6 runs (80 to 83 atoms): 33 to 73 s each on 16 vCPUs (AMD EPYC, Intel Xeon).", "r²SCAN single point, 6 runs (80 to 83 atoms): 6 to 10 s each on 16 vCPUs (AMD EPYC, Intel Xeon).", "HSE06 single point, 6 runs (80 to 83 atoms): 14 to 51 s each on 16 vCPUs (AMD EPYC, Intel Xeon)."]}